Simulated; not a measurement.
{"formula": "Ra3AsBr3", "space_group": "Pm-3m", "property": "effective masses", "method": {"name": "r²SCAN+rVV10 without spin–orbit coupling or phonons, as the bare bands' conductivity masses, averaged over each edge's carriers at 300 K", "program": "The DFT code and BoltzTraP2 26.3.1", "known_error": "In our tests against HSE06 with spin–orbit coupling, r²SCAN's mean masses were 8% off for the electrons of 12 semiconductors and 13% off for the holes of nine, which were mostly too light."}, "notes": ["The distance to the next band is the least at one k-point, among the states within 0.1 eV of the edge.", "The remaining notes are on the crystal's structure and ground state.", "Nearly all the compounds of Ra from which the hull is built are copies of like elements' compounds, so a missing competing phase is likelier than usual.", "The gap in r²SCAN+rVV10 is typically 20 to 30% too narrow, by our tests."], "structure": {"cell": {"a": 6.775}, "sites": [["Ra", "3c", 0, 0.5, 0.5], ["As", "1b", 0.5, 0.5, 0.5], ["Br", "3d", 0.5, 0, 0]], "relaxed_in": "r²SCAN+rVV10", "starting_structure": "a guess, made by putting other elements into another crystal's structure, with its cell estimated from like compounds, by learned potentials and a fit to DFT's volumes"}, "values": {"electron_mass_mₑ": 0.49, "electron_density_of_states_mass_mₑ": 1.2, "effective_density_of_conduction_states_at_300_K_per_cm3": 3.4e+19, "conduction_bottom_at": "Γ", "distance_to_the_next_conduction_band_eV": 0.0, "hole_mass_mₑ": 0.45, "hole_density_of_states_mass_mₑ": 1.2, "effective_density_of_valence_states_at_300_K_per_cm3": 3.2e+19, "valence_top_at": "Γ", "distance_to_the_next_valence_band_eV": 0.0}, "ground_state": {"method": "r²SCAN+rVV10", "program": "dft", "energy_above_hull_meV_per_atom": 69, "magnetic_order": "none"}, "notes_on_the_results": {"notes": ["Three bands meet at the conduction bottom, to within 5 meV.", "Three bands meet at the valence top, to within 5 meV."]}, "run_times": {"this_property": ["r²SCAN+rVV10 single point with band energies, 2 runs (7 atoms, 32 k-points): 27 s (bands at 19 k-points) and 48 s (bands at 63 k-points) on 4 vCPUs (Intel Xeon).", "r²SCAN+rVV10 single point with band energies, 4 runs (7 atoms, 32 k-points): from 26 s (bands at 160 k-points) to 42 s (bands at 320 k-points) on 16 vCPUs (Intel Xeon), summing to 2.2 min.", "BoltzTraP2, band interpolation and Boltzmann transport (7 atoms, 7 bands, 412 irreducible k-points): 8 s on 4 vCPUs (AMD EPYC).", "Together these used 40 vCPU-minutes."]}}